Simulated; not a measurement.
{"series": "Adsorption of ethyl compounds, EtX, on hydroxylated monoclinic HfO₂(-111), with 2.3 terminal OH, 2.3 bridging OH and 2.3 H₂O per nm²", "what_changes": "the head group X", "about": "These values are gathered from the members' own records, and the series may have further members that aren't given here. A pair of members is compared in the methods that have both. The methods disagree on it if two put it in opposite orders, each by more than any stated margin, and it's otherwise too close to tell if one is within that margin. Signs are counted likewise. A percentage is null where the mean size is within the margin. Agreement between methods doesn't show that they're right.", "quantities": [{"quantity": "adsorption energy, in eV", "methods_and_checks": ["Plane-wave PAW DFT, with one adsorbate in a periodic slab's cell. A learned potential proposed the poses, r²SCAN+rVV10 relaxed the best, and the other functionals took its lowest structure, which they relaxed again on metals and left as it was elsewhere, so another form may be lower in them. Each value is for the lowest structure found in which the adsorbate stays whole, counted from the clean slab and the free adsorbate, and is negative for binding. A member that reacted in every start, or in effect in its lowest structure, is missing. Reactions weren't searched for and no barrier was calculated, so a member with no remark on a lower product may be only metastable too. Members can also differ in their cell, as each one's coverage shows, and unlike surfaces in their slab's thickness and in how fully they're ended."], "members": [{"member": "C2H6", "note": "0.8 per nm²; H partly bonded to the surface's Hf at 2.62 Å; its class is unchecked against measurements", "r²SCAN+rVV10": -0.39, "rev-vdW-DF2": -0.28, "RPBE-D3": -0.33, "HSE06-D3": -0.39, "ωB97M-V": -0.4}, {"member": "EtOH", "note": "0.8 per nm²; O bonded to the surface's Hf at 2.30 Å; its class is unchecked against measurements", "r²SCAN+rVV10": -1.26, "rev-vdW-DF2": -1.08, "RPBE-D3": -0.96, "HSE06-D3": -1.19, "ωB97M-V": -1.25}, {"member": "EtSH", "note": "0.8 per nm²; S bonded to the surface's Hf at 2.87 Å; its class is unchecked against measurements", "r²SCAN+rVV10": -0.97, "rev-vdW-DF2": -0.79, "RPBE-D3": -0.8, "HSE06-D3": -1.0, "ωB97M-V": -0.96}], "agreement": {"margin": 0.05, "all methods": {"on_each_member's_sign": {"agree": 3, "disagree": 0}, "on_each_pair's_order": {"agree": 3, "disagree": 0}}, "rev-vdW-DF2 against r²SCAN+rVV10": {"on_each_member's_sign": {"agree": 3, "disagree": 0}, "on_each_pair's_order": {"agree": 3, "disagree": 0}, "mean_difference": 0.157, "mean_absolute_difference_as_percent_of_the_mean_size": 17.9, "mean_absolute_difference_in_changes_between_members_as_percent_of_their_mean_size": 8.0}, "RPBE-D3 against r²SCAN+rVV10": {"on_each_member's_sign": {"agree": 3, "disagree": 0}, "on_each_pair's_order": {"agree": 3, "disagree": 0}, "mean_difference": 0.177, "mean_absolute_difference_as_percent_of_the_mean_size": 20.2, "mean_absolute_difference_in_changes_between_members_as_percent_of_their_mean_size": 27.6}, "HSE06-D3 against r²SCAN+rVV10": {"on_each_member's_sign": {"agree": 3, "disagree": 0}, "on_each_pair's_order": {"agree": 3, "disagree": 0}, "mean_difference": 0.0133, "mean_absolute_difference_as_percent_of_the_mean_size": 3.8, "mean_absolute_difference_in_changes_between_members_as_percent_of_their_mean_size": 11.5}, "ωB97M-V against r²SCAN+rVV10": {"on_each_member's_sign": {"agree": 3, "disagree": 0}, "on_each_pair's_order": {"agree": 3, "disagree": 0}, "mean_difference": 0.00333, "mean_absolute_difference_as_percent_of_the_mean_size": 1.1, "mean_absolute_difference_in_changes_between_members_as_percent_of_their_mean_size": 2.3}}}]}